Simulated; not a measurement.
{"material": "Pnna BiTaO₄(010) on Fd-3m CoAl₂O₄(111)", "family": "junctions of semiconductors and insulators", "design": {"substrate": "CoAl2O4", "film": "BiTaO4", "fit": 1}, "method": "One abrupt interface between two stoichiometric slabs in vacuum, at 0 K, with the film strained to the substrate. Indices are on the axes of each space group's standard setting. Each crystal was relaxed beforehand in r²SCAN+rVV10 in VASP. The learned potential PET-MAD ranked its faces and endings, and with D3 chose the arrangement, and but for magnetic metals and some other magnets set the film's thinning and inner displacements and each slab's far face, which DFT holds as they are. r²SCAN+rVV10 in our DFT code (PAW, 480 eV, dipole correction) relaxed up to 6 Å on each side of the interface, and the same atoms of each slab alone, for up to three pairs of endings. The values are those of the pair with the highest work of separation less the cost of its two cuts, which is the potential's less what the bare slabs gain in DFT. Band edges are those of the unstrained bulk crystals in HSE06, plus any spin–orbit shift from r²SCAN in VASP, lined up by the atoms' potentials in each slab's middle, and followed to the interface along any field there.", "check_against_measurements": {"summary": "The valence offsets were compared with published measurements on 103 pairs, whatever face was measured, and the conduction offsets on 40, many of them derived from measured gaps. They were 0.91 and 0.93 eV off (root mean square). Half of the valence offsets were within 0.38 eV, but 19 missed by over 1 eV, and the worst by 3.9 eV. Sorted afterwards, those with a face that is said to be made neutral by a partly filled plane, or with a warning of a field, did no better than predicting no change, and those with a gap of over 6 eV were about 1.2 eV off. The work and the dipole are unchecked. About a fifth of the library was added after this comparison: most of its magnets, ordered alloys and semimetals, every crystal of over 24 atoms, and those with Pr, Nd or a noble gas.", "properties": {"valence offset": {"bar": "missed, with a mean error in a change of 0.92 eV, against a bar of 0.35 and 1.76 for predicting no change", "least_change_taken_as_resolved": "0.95 eV"}, "conduction offset": {"bar": "missed, with a mean error in a change of 0.70 eV, against a bar of 0.35 and 1.42 for predicting no change", "least_change_taken_as_resolved": "0.95 eV"}}}, "known_limit": "Our DFT code often warns that a k-mesh, which is shifted off Γ, lacks the crystal's symmetry. For 107 bulk crystals with that warning, the HSE06 gaps were within 0.1 eV of VASP's. Its effect on the slabs is untested.", "warnings": ["HSE06 can miss a magnet's gap by over 1 eV. It makes those of iron(III)'s and chromium(III)'s oxides too wide, and those of manganese(II)'s compounds too narrow.", "Nothing tests how far the two crystals would react in time, or whether this interface could be grown. Other faces, endings or oxygen contents can give very different values."], "caution": "Some of these results are doubtful; see the notes after them.", "substrate": {"formula": "CoAl2O4", "space_group": "Fd-3m", "lattice_lengths_A": [8.068, 8.068, 8.068], "face": "(111)", "cells_in_the_ending": 2, "outer_planes_before_relaxing": "O, Co at 0.6 Å, Al at 1.2 Å, Co at 1.8 Å", "on_the_relaxed_bare_face": "each element's outermost atom lies at a depth of 0.0 Å for O, 1.1 Å for Co and 1.3 Å for Al", "space_group_note": "The group is that without the spins. The cell was relaxed in a magnetic order of lower symmetry.", "hse06_gap_eV": 5.09, "r2scan_rvv10_gap_without_spin_orbit_coupling_eV": 2.26, "spin_orbit_coupling_included": false, "bare_ionisation_energy_eV": 7.32, "bare_electron_affinity_eV": 2.23}, "film": {"formula": "BiTaO4", "space_group": "Pnna", "lattice_lengths_A": [5.634, 11.756, 4.963], "face": "(010)", "cells_in_the_ending": 1, "outer_planes_before_relaxing": "Bi, O₂ at 1.1 Å, O₂ at 2.3 Å, Ta₂ at 2.9 Å (the cut goes through a plane of Bi₂, and leaves it partly filled, with Bi)", "on_the_relaxed_bare_face": "each element's outermost atom lies at a depth of 0.0 Å for Bi, 0.5 Å for O and 2.3 Å for Ta", "note": "The lattice lengths are the unstrained crystal's, and the bare levels the strained film's.", "hse06_gap_eV": 4.21, "r2scan_rvv10_gap_without_spin_orbit_coupling_eV": 3.47, "spin_orbit_coupling_included": true, "bare_ionisation_energy_eV": 5.87, "bare_electron_affinity_eV": 1.66}, "fit": "2 cells of BiTaO₄(010) on 2 of CoAl₂O₄(111), with [100] along [10-1], in 56.4 Å² and 208 atoms; the film is strained by +1.3% and −0.4% in the plane and −0.2% along its normal", "values": {"valence_offset_eV": -0.96, "conduction_offset_eV": -1.84, "work_of_separation_J_per_m2": 1.42, "shortest_distance_across_A": 1.8, "interface_dipole_eV": -2.41, "alignment": "staggered (type II), with the lower conduction edge in BiTaO₄ and the higher valence edge in CoAl₂O₄"}, "standard_errors": {"work_of_separation_J_per_m2": 0.04, "valence_offset_eV": 0.24, "conduction_offset_eV": 0.24, "interface_dipole_eV": 0.24, "shortest_distance_across_A": 0.02}, "definitions": {"valence_offset_eV": "The film's valence edge less the substrate's.", "conduction_offset_eV": "The film's conduction edge less the substrate's.", "work_of_separation_J_per_m2": "The energy to part the interface into two relaxed slabs, with the film still strained.", "shortest_distance_across_A": "The shortest distance between an atom of the substrate and one of the film.", "interface_dipole_eV": "How far joining raises the film's levels against the substrate's, from where a common vacuum level puts them.", "standard_errors": "Rough allowances for tied endings, a field in a slab, charge in r²SCAN's bands or a semimetal's gap on the k-mesh. They aren't statistical, and leave out the method's own error."}, "search": ["the learned potential PET-MAD, with D3's dispersion, relaxed 64 placings of 2 pairs of endings, and has a work of separation of 1.34 J/m² for this one", "CoAl₂O₄(111) is made neutral by a partly filled outer plane, and ends, before relaxing and in 2 cells of its face, in O, Co at 0.6 Å, Al at 1.2 Å, Co at 1.8 Å", "BiTaO₄ ends, before relaxing and in one cell of its face, in Bi, O₂ at 1.1 Å, O₂ at 2.3 Å, Ta₂ at 2.9 Å (the cut goes through a plane of Bi₂, and leaves it partly filled, with Bi)", "the potential has no spin, and was given Zn in place of Co"], "other_endings": ["in the same DFT with CoAl₂O₄ ending in O, Al at 1.2 Å, Co₂ at 1.8 Å, O₇ at 2.5 Å, which ranks 0.08 J/m² behind: valence offset −0.48 eV, conduction offset −1.35 eV, dipole −1.92 eV and work of separation 1.34 J/m², with a bare ionisation energy of 7.32 eV for CoAl₂O₄ and O–Al nearest across (its joined cell's furthest atom, of Bi, moved 1.49 Å; less sure, for states deep in a bare slab's gap, a rearranged joined cell and a rearranged bare slab)", "another pair of endings ties with the first, in this ranking or in the potential's alone, so its values could have come first"], "bonding": "shortest distance across 1.80 Å (O–Al, the film's atom first); contacts within 1.17 times their covalent radii and 0.7 Å of both atoms' shortest: O–Al 1.8 per nm² at 1.80 Å, O–Co 7.1 per nm² at 1.98–2.02 Å, Bi–O 5.3 per nm² at 2.15–2.50 Å", "magnetism": ["bulk CoAl₂O₄ is antiferromagnetic, with 2.6 µB on Co, which came lowest from 2 collinear starts in VASP's r²SCAN before it was relaxed, by 16 meV for each magnetic atom; longer and non-collinear orders weren't tried, and the real crystal's may differ", "in our DFT code's spheres, which differ from VASP's, its magnetic atoms nearest the interface have 2.3 µB on Co, against 2.4 µB on Co at the bare face; inside the slab they have 2.4 µB on Co", "CoAl₂O₄'s cells are counted as magnetic ones, and its slab's moments needn't cancel", "with spins started as in the bulk, the joined cell has 0.0 µB, and its parts 0.0"], "moments_of_the_structures_atoms_bohr_magnetons": [-0.09, -2.33, 0.0, 2.35, 0.06, 0.1, 0.06, -0.03, -0.05, -0.01, -0.04, 0.0, 0.0, 0.0, 0.0, -0.0, -0.0, 0.05, 0.05, -0.06, -0.06, -0.05, -0.06, -0.06, -0.05, -2.39, -2.41, -0.0, -0.0, 2.42, 2.44, 0.05, 0.06, 0.06, 0.06, 0.06, 0.06, -0.06, -0.06, -0.0, -0.0, -0.0, -0.0, -0.0, -0.0, 0.06, 0.06, -0.06, -0.06, -0.06, -0.06, -0.06, -0.06, -2.42, -2.42, 0.0, -0.0, 2.42, 2.42, 0.06, 0.06, 0.06, 0.06, 0.06, 0.06, -0.06, -0.06, 0.0, 0.0, 0.0, 0.0, 0.0, 0.0, 0.06, 0.06, -0.06, -0.06, -0.06, -0.06, -0.06, -0.06, -2.42, -2.44, 0.0, 0.0, 2.41, 2.41, 0.05, 0.06, 0.06, 0.05, 0.06, 0.06, -0.06, -0.04, 0.0, -0.0, 0.0, -0.0, 0.0, -0.0, 0.0, 0.01, -0.06, -0.07, -0.06, -0.0, -0.0, -2.35, 0.0, 2.32, 0.1, 0.0, -0.0, 0.0, -0.0, -0.0, 0.0, 0.0, 0.0, 0.0, 0.0, 0.0, -0.0, -0.0, 0.0, -0.0, -0.0, -0.0, -0.0, -0.0, 0.0, -0.0, -0.0, -0.0, 0.0, -0.0, 0.0, -0.0, -0.0, 0.0, -0.0, -0.0, 0.0, -0.0, 0.0, 0.0, -0.0, 0.0, 0.0, 0.0, -0.0, 0.0, 0.01, 0.0, 0.05, -0.0, 0.04, 0.0, 0.0, -0.0, 0.0, 0.0, 0.0, -0.0, 0.0, -0.0, 0.0, 0.0, 0.0, 0.0, 0.0, 0.0, -0.0, 0.0, -0.0, -0.0, -0.0, 0.0, -0.0, -0.0, -0.0, -0.0, -0.0, -0.0, -0.0, -0.0, -0.0, -0.0, -0.0, -0.0, -0.0, -0.0, -0.0, -0.0, 0.0, -0.0, 0.0, -0.0, 0.0, -0.0, 0.0, 0.0, 0.0, -0.01, -0.0, 0.01, -0.0], "structure": {"cell_A": [[5.705, 0.0, 0.0], [0.0, 9.881, 0.0], [0.0, 0.0, 57.6]], "symbols": "O Co Al Co O O O O O O O Al Al Al Al Al Al O O O O O O O O Co Co Al Al Co Co O O O O O O O O Al Al Al Al Al Al O O O O O O O O Co Co Al Al Co Co O O O O O O O O Al Al Al Al Al Al O O O O O O O O Co Co Al Al Co Co O O O O O O O O Al Al Al Al Al Al O O O O O O O Co Al Co O Bi O O O O Ta Ta O O O O Bi Bi O O O O Ta Ta O O O O Bi Bi O O O O Ta Ta O O O O Bi Bi O O O O Ta Ta O O O O Bi Bi O O O O Ta Ta O O O O Bi Bi O O O O Ta Ta O O O O Bi Bi O O O O Ta Ta O O O O Bi Bi O O O O Ta Ta O O O O Bi", "substrate_atoms": 112, "positions_from_the_learned_potential_A": [[0.63, 7.9, 7.25], [1.12, 9.33, 8.37], [0.07, 6.92, 8.52], [2.87, 4.98, 9.2], [4.44, 6.0, 9.38], [2.86, 3.18, 9.61], [1.25, 5.93, 9.51], [1.56, 0.8, 9.58], [5.66, 8.2, 9.79], [5.63, 3.35, 9.69], [2.76, 8.31, 9.78], [4.24, 2.69, 10.69], [0.02, 4.94, 10.63], [1.37, 2.45, 10.4], [1.38, 7.46, 10.78], [2.61, 9.84, 10.79], [4.21, 7.53, 10.68], [5.65, 6.56, 11.63], [2.93, 1.61, 11.52], [1.26, 4.04, 11.74], [2.83, 6.78, 11.78], [4.43, 4.12, 11.81], [4.03, 9.02, 11.81], [5.67, 1.87, 11.7], [1.49, 8.96, 11.93], [2.8, 4.96, 12.44], [5.6, 0.08, 12.41], [0.03, 3.31, 12.97], [2.84, 8.24, 13.04], [5.7, 6.58, 13.58], [2.86, 1.65, 13.53], [1.59, 7.51, 14.23], [0.0, 4.75, 14.23], [4.12, 7.51, 14.23], [4.44, 2.56, 14.23], [2.85, 9.69, 14.23], [1.26, 2.56, 14.23], [2.85, 4.94, 14.36], [0.0, 9.88, 14.36], [1.43, 4.12, 15.33], [2.85, 6.59, 15.33], [4.28, 4.12, 15.33], [4.28, 9.06, 15.33], [0.0, 1.65, 15.33], [1.43, 9.06, 15.33], [2.85, 8.23, 16.29], [0.0, 3.29, 16.29], [4.12, 5.67, 16.43], [0.0, 8.42, 16.43], [1.59, 5.67, 16.43], [1.26, 0.73, 16.43], [2.85, 3.48, 16.43], [4.44, 0.73, 16.43], [0.0, 6.59, 17.08], [2.85, 1.65, 17.08], [2.85, 4.94, 17.66], [0.0, 9.88, 17.66], [2.85, 8.23, 18.24], [0.0, 3.29, 18.24], [4.44, 9.15, 18.89], [2.85, 6.4, 18.89], [1.26, 9.15, 18.89], [1.59, 4.21, 18.89], [0.0, 1.46, 18.89], [4.12, 4.21, 18.89], [0.0, 6.59, 19.02], [2.85, 1.65, 19.02], [4.28, 5.76, 19.99], [0.0, 8.23, 19.99], [1.43, 5.76, 19.99], [1.43, 0.82, 19.99], [2.85, 3.29, 19.99], [4.28, 0.82, 19.99], [0.0, 0.0, 20.95], [2.85, 4.94, 20.95], [1.26, 7.32, 21.08], [2.85, 0.19, 21.08], [4.44, 7.32, 21.08], [4.12, 2.38, 21.08], [0.0, 5.13, 21.08], [1.59, 2.38, 21.08], [2.85, 8.23, 21.74], [0.01, 3.3, 21.77], [5.69, 6.6, 22.29], [2.88, 1.63, 22.33], [5.65, 9.85, 22.89], [2.76, 4.88, 22.9], [1.59, 0.83, 23.49], [5.67, 8.04, 23.52], [4.11, 0.92, 23.59], [4.35, 5.87, 23.42], [2.81, 3.07, 23.61], [1.19, 5.8, 23.5], [2.81, 8.23, 23.66], [0.09, 3.33, 23.78], [1.36, 7.35, 24.64], [2.83, 9.83, 24.66], [4.24, 7.36, 24.6], [4.28, 2.46, 24.83], [5.49, 5.01, 24.54], [1.38, 2.25, 24.59], [2.8, 1.64, 25.68], [5.66, 6.53, 25.52], [4.06, 8.93, 25.74], [0.06, 1.74, 25.71], [1.56, 8.93, 25.8], [2.77, 6.68, 25.62], [4.41, 4.1, 25.66], [5.61, 9.85, 26.38], [2.94, 7.99, 26.87], [0.1, 7.65, 28.24], [4.18, 7.01, 27.69], [5.65, 7.44, 50.35], [0.84, 4.19, 49.63], [3.82, 8.22, 49.77], [2.16, 6.35, 48.52], [5.19, 6.44, 48.54], [3.44, 7.59, 47.97], [0.7, 5.02, 47.88], [2.21, 3.9, 47.22], [5.0, 8.87, 47.26], [0.95, 5.89, 46.09], [3.84, 6.75, 46.21], [0.04, 7.47, 45.0], [2.87, 5.26, 45.01], [1.95, 6.82, 43.87], [4.78, 5.96, 43.85], [0.65, 8.81, 42.73], [3.51, 3.93, 42.7], [5.11, 5.12, 42.08], [2.25, 7.59, 42.06], [0.66, 6.4, 41.44], [3.5, 6.34, 41.41], [1.93, 8.43, 40.29], [4.81, 4.35, 40.27], [0.02, 7.73, 39.13], [2.89, 5.01, 39.14], [0.99, 4.31, 37.98], [3.81, 8.4, 38.0], [2.26, 6.34, 36.83], [5.12, 6.39, 36.87], [3.51, 7.62, 36.19], [0.66, 5.15, 36.21], [2.27, 3.93, 35.54], [5.11, 8.81, 35.57], [0.96, 5.92, 34.4], [3.84, 6.78, 34.43], [0.04, 7.47, 33.26], [2.87, 5.26, 33.27], [2.01, 6.94, 32.19], [4.84, 5.9, 32.2], [0.91, 8.95, 30.85], [3.94, 3.63, 31.19], [5.16, 5.09, 30.33], [2.34, 7.53, 30.34], [0.58, 6.54, 29.84], [3.33, 5.96, 30.0], [2.0, 8.2, 28.39], [5.02, 4.38, 28.62], [3.41, 4.99, 27.35], [5.65, 2.5, 50.35], [0.84, 9.13, 49.63], [3.82, 3.28, 49.77], [2.16, 1.41, 48.52], [5.19, 1.5, 48.54], [3.44, 2.65, 47.97], [0.7, 0.08, 47.88], [2.21, 8.84, 47.22], [5.0, 3.93, 47.26], [0.95, 0.95, 46.09], [3.84, 1.81, 46.21], [0.04, 2.53, 45.0], [2.87, 0.32, 45.01], [1.95, 1.88, 43.87], [4.78, 1.02, 43.85], [0.65, 3.87, 42.73], [3.51, 8.87, 42.7], [5.11, 0.18, 42.08], [2.25, 2.65, 42.06], [0.66, 1.46, 41.44], [3.5, 1.4, 41.41], [1.93, 3.49, 40.29], [4.81, 9.29, 40.27], [0.02, 2.79, 39.13], [2.89, 0.07, 39.14], [0.99, 9.25, 37.98], [3.81, 3.45, 38.0], [2.26, 1.4, 36.83], [5.12, 1.45, 36.87], [3.51, 2.68, 36.19], [0.66, 0.21, 36.21], [2.27, 8.87, 35.54], [5.11, 3.87, 35.57], [0.96, 0.98, 34.4], [3.84, 1.84, 34.43], [0.04, 2.53, 33.26], [2.87, 0.32, 33.27], [1.99, 1.91, 32.19], [4.85, 0.95, 32.09], [1.03, 4.12, 31.06], [3.83, 8.63, 30.73], [5.18, 0.2, 30.26], [2.37, 2.86, 30.52], [0.75, 1.61, 29.83], [3.41, 1.22, 29.8], [2.32, 3.2, 28.6], [5.27, 9.62, 28.35], [2.05, 1.15, 28.08]], "relaxed_positions_A": [[0.63, 7.9, 7.25], [1.12, 9.33, 8.37], [0.07, 6.92, 8.52], [2.87, 4.98, 9.2], [4.44, 6.0, 9.38], [2.86, 3.18, 9.61], [1.25, 5.93, 9.51], [1.56, 0.8, 9.58], [5.66, 8.2, 9.79], [5.63, 3.35, 9.69], [2.76, 8.31, 9.78], [4.24, 2.69, 10.69], [0.02, 4.94, 10.63], [1.37, 2.45, 10.4], [1.38, 7.46, 10.78], [2.61, 9.84, 10.79], [4.21, 7.53, 10.68], [5.65, 6.56, 11.63], [2.93, 1.61, 11.52], [1.26, 4.04, 11.74], [2.83, 6.78, 11.78], [4.43, 4.12, 11.81], [4.03, 9.02, 11.81], [5.67, 1.87, 11.7], [1.49, 8.96, 11.93], [2.8, 4.96, 12.44], [5.6, 0.08, 12.41], [0.03, 3.31, 12.97], [2.84, 8.24, 13.04], [5.7, 6.58, 13.58], [2.86, 1.65, 13.53], [1.59, 7.51, 14.23], [0.0, 4.75, 14.23], [4.12, 7.51, 14.23], [4.44, 2.56, 14.23], [2.85, 9.69, 14.23], [1.26, 2.56, 14.23], [2.85, 4.94, 14.36], [0.0, 9.88, 14.36], [1.43, 4.12, 15.33], [2.85, 6.59, 15.33], [4.28, 4.12, 15.33], [4.28, 9.06, 15.33], [0.0, 1.65, 15.33], [1.43, 9.06, 15.33], [2.85, 8.23, 16.29], [0.0, 3.29, 16.29], [4.12, 5.67, 16.43], [0.0, 8.42, 16.43], [1.59, 5.67, 16.43], [1.26, 0.73, 16.43], [2.85, 3.48, 16.43], [4.44, 0.73, 16.43], [0.0, 6.59, 17.08], [2.85, 1.65, 17.08], [2.85, 4.94, 17.66], [0.0, 9.88, 17.66], [2.85, 8.23, 18.24], [0.0, 3.29, 18.24], [4.44, 9.15, 18.89], [2.85, 6.4, 18.89], [1.26, 9.15, 18.89], [1.59, 4.21, 18.89], [0.0, 1.46, 18.89], [4.12, 4.21, 18.89], [0.0, 6.59, 19.02], [2.85, 1.65, 19.02], [4.28, 5.76, 19.99], [0.0, 8.23, 19.99], [1.43, 5.76, 19.99], [1.43, 0.82, 19.99], [2.85, 3.29, 19.99], [4.28, 0.82, 19.99], [0.0, 0.0, 20.95], [2.85, 4.94, 20.95], [1.26, 7.32, 21.08], [2.85, 0.19, 21.08], [4.44, 7.32, 21.08], [4.12, 2.38, 21.08], [0.0, 5.13, 21.08], [1.59, 2.38, 21.08], [2.85, 8.23, 21.74], [0.01, 3.3, 21.78], [5.69, 6.59, 22.29], [2.88, 1.63, 22.33], [5.65, 9.85, 22.89], [2.76, 4.87, 22.9], [1.6, 0.82, 23.5], [5.67, 8.03, 23.53], [4.11, 0.92, 23.59], [4.35, 5.87, 23.42], [2.81, 3.06, 23.62], [1.19, 5.8, 23.51], [2.81, 8.23, 23.68], [0.08, 3.32, 23.8], [1.36, 7.34, 24.65], [2.84, 9.84, 24.66], [4.24, 7.36, 24.61], [4.28, 2.45, 24.83], [5.49, 5.01, 24.55], [1.38, 2.24, 24.6], [2.8, 1.63, 25.68], [5.65, 6.53, 25.53], [4.07, 8.94, 25.75], [0.05, 1.72, 25.71], [1.56, 8.92, 25.8], [2.77, 6.68, 25.63], [4.41, 4.09, 25.67], [5.64, 9.84, 26.45], [2.94, 8.0, 26.88], [0.09, 7.68, 28.28], [4.2, 7.01, 27.7], [5.65, 7.45, 50.35], [0.84, 4.19, 49.63], [3.82, 8.22, 49.78], [2.16, 6.35, 48.52], [5.19, 6.45, 48.55], [3.44, 7.59, 47.98], [0.7, 5.02, 47.89], [2.21, 3.9, 47.23], [5.0, 8.87, 47.27], [0.95, 5.89, 46.1], [3.84, 6.75, 46.21], [0.05, 7.48, 45.0], [2.87, 5.27, 45.02], [1.96, 6.82, 43.87], [4.78, 5.96, 43.85], [0.65, 8.81, 42.74], [3.51, 3.93, 42.7], [5.11, 5.12, 42.08], [2.25, 7.59, 42.06], [0.66, 6.4, 41.45], [3.5, 6.34, 41.41], [1.93, 8.43, 40.3], [4.81, 4.35, 40.28], [0.02, 7.73, 39.14], [2.89, 5.01, 39.15], [0.99, 4.31, 37.98], [3.81, 8.4, 38.01], [2.26, 6.34, 36.84], [5.12, 6.39, 36.87], [3.51, 7.62, 36.2], [0.66, 5.15, 36.21], [2.27, 3.93, 35.54], [5.11, 8.81, 35.58], [0.96, 5.93, 34.41], [3.84, 6.78, 34.44], [0.05, 7.48, 33.27], [2.87, 5.27, 33.28], [2.0, 6.93, 32.2], [4.83, 5.9, 32.2], [0.91, 8.96, 30.89], [3.95, 3.63, 31.2], [5.14, 5.1, 30.33], [2.33, 7.55, 30.35], [0.57, 6.55, 29.82], [3.32, 5.97, 30.0], [2.03, 8.22, 28.42], [5.01, 4.37, 28.63], [3.41, 4.99, 27.35], [5.65, 2.5, 50.35], [0.84, 9.13, 49.63], [3.82, 3.28, 49.78], [2.16, 1.41, 48.52], [5.19, 1.51, 48.55], [3.44, 2.65, 47.98], [0.7, 0.08, 47.89], [2.21, 8.84, 47.23], [5.0, 3.93, 47.27], [0.95, 0.95, 46.1], [3.84, 1.81, 46.21], [0.05, 2.53, 45.0], [2.87, 0.32, 45.02], [1.96, 1.88, 43.87], [4.78, 1.02, 43.85], [0.65, 3.87, 42.74], [3.51, 8.87, 42.7], [5.11, 0.18, 42.08], [2.25, 2.65, 42.06], [0.66, 1.46, 41.45], [3.5, 1.4, 41.41], [1.93, 3.49, 40.3], [4.81, 9.29, 40.28], [0.02, 2.79, 39.14], [2.89, 0.07, 39.15], [0.99, 9.25, 37.98], [3.81, 3.46, 38.01], [2.26, 1.4, 36.84], [5.12, 1.45, 36.87], [3.51, 2.68, 36.2], [0.66, 0.21, 36.21], [2.27, 8.87, 35.54], [5.11, 3.87, 35.58], [0.96, 0.99, 34.41], [3.84, 1.84, 34.44], [0.05, 2.53, 33.27], [2.87, 0.32, 33.28], [1.98, 1.91, 32.2], [4.84, 0.95, 32.11], [1.02, 4.12, 31.06], [3.82, 8.63, 30.76], [5.17, 0.19, 30.28], [2.37, 2.87, 30.53], [0.74, 1.6, 29.83], [3.42, 1.22, 29.8], [2.31, 3.2, 28.61], [5.24, 9.59, 28.37], [2.06, 1.15, 28.08]], "largest_force_eV_per_A": 0.04}, "notes_on_the_results": {"warnings": ["Alone, the slab of CoAl₂O₄ has states deep in its gap, as a face that isn't fully reconstructed does. Its bare levels, the dipole and the work may therefore be far from a real surface's, and so may the line-up where the crystals hardly bond.", "BiTaO₄'s bare levels, and so the dipole, are those of its partly filled plane, and may be far from a real surface's. So may the line-up, where the crystals hardly bond.", "The joined cell has rearranged, moving an atom of Co in CoAl₂O₄ by 1.3 Å and an atom of Bi in BiTaO₄ by 1.5 Å, and another search could end elsewhere.", "The crystals have begun to react or mix, and the values include that. These atoms have lost at least half of their shortest bonds to their own crystal, and are bonded to the other: 1 Co of CoAl₂O₄ (from O to O) and 1 O of BiTaO₄ (from Bi to Al).", "Alone, the slab of CoAl₂O₄ has rearranged, moving an atom of Co by 2.0 Å. Its bare levels are that slab's, and the work is measured against it.", "Alone, the slab of BiTaO₄ has rearranged, moving an atom of Bi by 1.7 Å. Its bare levels are that slab's, and the work is measured against it."]}, "run_times": ["structure search with the learned potential PET-MAD and D3 (208 atoms): 724 s on 16 vCPUs (Intel Xeon).", "r²SCAN+rVV10 potentials and edges of a bulk crystal in our DFT code, 2 runs (14 to 24 atoms): 6 to 10 s each on 16 vCPUs (AMD EPYC).", "HSE06 band edges of a bulk crystal in our DFT code (14 atoms): 35 s on 16 vCPUs (AMD EPYC).", "HSE06 band edges of a bulk crystal in our DFT code (24 atoms): 16 s on 60 vCPUs (AMD EPYC).", "r²SCAN+rVV10 relaxation of a slab in our DFT code, 5 runs (96 to 208 atoms): 146 to 4,304 s each on 16 vCPUs (Intel Xeon).", "r²SCAN+rVV10 single point of a slab in our DFT code, 5 runs (96 to 208 atoms): 90 to 982 s each on 16 vCPUs (Intel Xeon)."]}